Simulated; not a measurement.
{"material": "Cmcm ZrSi(001) on R-3m BaGeF₆(01-12)", "family": "metals on semiconductors and insulators", "design": {"substrate": "BaGeF6", "film": "ZrSi", "fit": 1}, "method": "One abrupt interface between two stoichiometric slabs in vacuum, at 0 K, with the film strained to the substrate. Indices are on the axes of each space group's standard setting. Each crystal was relaxed beforehand in r²SCAN+rVV10 in VASP. The learned potential PET-MAD ranked its faces and endings, and with D3 chose the arrangement, and but for magnetic metals and some other magnets set the film's thinning and inner displacements and each slab's far face, which DFT holds as they are. r²SCAN+rVV10 in our DFT code (PAW, 480 eV, dipole correction) relaxed up to 6 Å on each side of the interface, and the same atoms of each slab alone, for up to three pairs of endings. The values are those of the pair with the highest work of separation less the cost of its two cuts, which is the potential's less what the bare slabs gain in DFT. Band edges are those of the unstrained bulk crystals in HSE06, plus any spin–orbit shift from r²SCAN in VASP, lined up by the atoms' potentials in each slab's middle, and followed to the interface along any field there.", "check_against_measurements": {"summary": "The barriers were compared with published measurements on 249 pairs, whatever face was measured and with a pair's two barriers related by its measured gap, and were 0.45 eV off for electrons and 0.53 for holes (root mean square), with the largest misses on wide gaps. Their differences between two substrates under one metal beat predicting none, though for electrons only narrowly without the gaps of over 5 eV, but those between two metals on one substrate didn't: they were 0.44 eV off against 0.38, though 70% of those measured at 0.2 eV or more had the right sign. The works were compared with those of 62 pairs, mostly from liquid drops on ceramics or glass and then raised by 28% (the median by which the solid metals' calculated surface energies exceed their liquids' measured surface tensions), and were 0.76 J/m² too high on average, most of all on nitrides, SiC and diamond, and their differences were worse than predicting none (1.04 against 0.54 J/m²). The dipole is unchecked. Where two metals' barriers were calculated to differ by 0.65 eV or more, the measured difference was typically a third of that, so a ranking of metals is the calculation's, and may not hold in real contacts. The 25 electron barriers that were calculated at 0.6 eV or less, with 1.5 eV or more for holes, were 0.5 eV too low on average. About a fifth of the library was added after this comparison: most of its magnets, ordered alloys and semimetals, every crystal of over 24 atoms, and those with Pr, Nd or a noble gas. Eleven electron barriers with those metals, seven of them Cr's, were then 0.77 eV off, or 0.43 without Cr on BN, which was 2.2 eV too low. Three more were stopped unfinished.", "properties": {"electron barrier": {"bar": "missed, with an error in a change of substrate of 0.63 eV, against a bar of 0.40 and 1.31 for predicting no change", "least_change_taken_as_resolved": "0.65 eV"}, "hole barrier": {"bar": "missed, with an error in a change of substrate of 0.80 eV, against a bar of 0.40 and 1.71 for predicting no change", "least_change_taken_as_resolved": "0.8 eV"}}, "failed": {"a barrier's change between two metals on one substrate": "an error of 0.44 eV, against a bar of 0.40 and 0.38 for predicting no change", "work of separation": "an error in a change of 1.04 J/m², against a bar of 0.45 and 0.54 for predicting no change"}}, "known_limit": "Against measurements of liquid metals on crystals with a gap, this method's works of separation did worse than predicting no change. They are those of ideal, clean faces, and can be many times the measured ones, above all on diamond, SiC and nitrides.", "warnings": ["Nothing tests how far the two crystals would react in time, or whether this interface could be grown. Other faces, endings or oxygen contents can give very different values."], "caution": "Some of these results are doubtful; see the notes after them.", "substrate": {"formula": "BaGeF6", "space_group": "R-3m", "lattice_lengths_A": [7.271, 7.271, 7.058], "face": "(01-12)", "cells_in_the_ending": 1, "outer_planes_before_relaxing": "F, F₂ at 1.1 Å, BaGe at 1.6 Å, F₂ at 2.2 Å (the cut goes through a plane of F₂, and leaves it partly filled, with F)", "on_the_relaxed_bare_face": "each element's outermost atom lies at a depth of 0.0 Å for F, 1.5 Å for Ge and 1.8 Å for Ba", "hse06_gap_eV": 8.56, "r2scan_rvv10_gap_without_spin_orbit_coupling_eV": 7.0, "spin_orbit_coupling_included": true, "bare_ionisation_energy_eV": 10.54, "bare_electron_affinity_eV": 1.99}, "film": {"formula": "ZrSi", "space_group": "Cmcm", "lattice_lengths_A": [3.763, 9.933, 3.751], "face": "(001)", "cells_in_the_ending": 1, "outer_planes_before_relaxing": "ZrSi, ZrSi at 1.9 Å", "on_the_relaxed_bare_face": "each element's outermost atom lies at a depth of 0.0 Å for Si and 0.2 Å for Zr", "note": "The lattice lengths are the unstrained crystal's, and the bare levels the strained film's.", "bare_work_function_eV": 3.54}, "fit": "4 cells of ZrSi(001) on 2 of BaGeF₆(01-12), with [100] along [2-1-10], in 70.0 Å² and 152 atoms; the film is strained by −3.1% and −3.4% in the plane and +2.7% along its normal", "values": {"electron_barrier_eV": 1.26, "hole_barrier_eV": 7.29, "work_of_separation_J_per_m2": 0.66, "shortest_distance_across_A": 2.22, "interface_dipole_eV": 0.29}, "standard_errors": {}, "definitions": {"electron_barrier_eV": "The substrate's conduction edge less the Fermi level.", "hole_barrier_eV": "The Fermi level less the substrate's valence edge.", "work_of_separation_J_per_m2": "The energy to part the interface into two relaxed slabs, with the film still strained.", "shortest_distance_across_A": "The shortest distance between an atom of the substrate and one of the film.", "interface_dipole_eV": "How far joining raises the film's levels against the substrate's, from where a common vacuum level puts them."}, "search": ["the learned potential PET-MAD, with D3's dispersion, relaxed 32 placings, and has a work of separation of 1.02 J/m² for this one", "BaGeF₆ ends, before relaxing and in one cell of its face, in F, F₂ at 1.1 Å, BaGe at 1.6 Å, F₂ at 2.2 Å (the cut goes through a plane of F₂, and leaves it partly filled, with F)", "ZrSi ends, before relaxing and in one cell of its face, in ZrSi, ZrSi at 1.9 Å"], "other_endings": [], "bonding": "shortest distance across 2.22 Å (Zr–F, the film's atom first); contacts within 1.17 times their covalent radii and 0.7 Å of both atoms' shortest: Zr–F 4.3 per nm² at 2.22–2.50 Å, Si–Ba 2.9 per nm² at 3.47–3.49 Å", "structure": {"cell_A": [[0.0, 7.271, 0.0], [-9.624, 0.0, 0.0], [0.0, 0.0, 46.08]], "symbols": "F F F Ba Ge F F F F F F Ba Ge F F F F F F Ba Ge F F F F F F Ba Ge F F F F F F Ba Ge F F F F F F Ba Ge F F F F F F Ba Ge F F F F F F Ba Ge F F F F F F Ba Ge F F F F F F Ba Ge F F F F F F Ba Ge F F F F F F Ba Ge F F F Zr Si Zr Si Zr Si Zr Si Zr Si Zr Si Zr Si Zr Si Zr Si Zr Si Zr Si Zr Si Zr Si Zr Si Zr Si Zr Si Zr Si Zr Si Zr Si Zr Si Zr Si Zr Si Zr Si Zr Si Zr Si Zr Si Zr Si Zr Si", "substrate_atoms": 96, "positions_from_the_learned_potential_A": [[-1.83, 7.27, 7.07], [-4.73, 1.36, 8.12], [-4.73, 5.89, 8.12], [-3.36, 3.63, 8.84], [-0.99, 7.27, 8.6], [-2.16, 6.01, 9.31], [-2.16, 1.25, 9.3], [-1.01, 3.63, 10.15], [-0.25, 7.27, 10.27], [-3.97, 4.87, 11.23], [-3.97, 2.39, 11.23], [-2.71, 7.27, 11.74], [-0.31, 3.63, 11.83], [-1.47, 2.39, 12.39], [-1.47, 4.88, 12.38], [-0.37, 0.0, 13.25], [-4.39, 3.64, 13.47], [-3.29, 1.25, 14.31], [-3.29, 6.02, 14.31], [-2.04, 3.64, 14.9], [-4.45, 0.0, 14.9], [-0.8, 6.02, 15.49], [-0.8, 1.25, 15.49], [-4.5, 3.64, 16.33], [-3.71, 0.0, 16.55], [-2.61, 4.89, 17.39], [-2.61, 2.38, 17.39], [-1.36, 0.0, 17.98], [-3.77, 3.64, 17.98], [-0.11, 2.38, 18.56], [-0.11, 4.89, 18.56], [-3.82, 0.0, 19.41], [-3.03, 3.64, 19.63], [-2.06, 1.35, 20.57], [-1.88, 6.12, 20.59], [-0.69, 3.67, 20.96], [-3.15, 0.03, 21.06], [-4.17, 5.96, 21.7], [-4.44, 1.17, 21.61], [-3.37, 3.23, 22.8], [-2.51, 0.15, 22.78], [-1.63, 4.94, 23.53], [-1.01, 2.53, 23.5], [-4.92, 0.1, 24.05], [-2.38, 3.45, 24.23], [-2.91, 1.8, 25.01], [-3.61, 4.47, 25.09], [-1.46, 3.65, 25.77], [-6.64, 7.27, 7.07], [-9.54, 1.36, 8.12], [-9.54, 5.89, 8.12], [-8.17, 3.63, 8.84], [-5.81, 7.27, 8.6], [-6.97, 6.01, 9.31], [-6.97, 1.25, 9.3], [-5.83, 3.63, 10.15], [-5.06, 7.27, 10.27], [-8.78, 4.87, 11.23], [-8.78, 2.39, 11.23], [-7.52, 7.27, 11.74], [-5.12, 3.63, 11.83], [-6.29, 2.39, 12.39], [-6.29, 4.88, 12.38], [-5.18, 0.0, 13.25], [-9.21, 3.64, 13.47], [-8.1, 1.25, 14.31], [-8.1, 6.02, 14.31], [-6.85, 3.64, 14.9], [-9.26, 0.0, 14.9], [-5.61, 6.02, 15.49], [-5.61, 1.25, 15.49], [-9.32, 3.64, 16.33], [-8.52, 0.0, 16.55], [-7.42, 4.89, 17.39], [-7.42, 2.38, 17.39], [-6.17, 0.0, 17.98], [-8.58, 3.64, 17.98], [-4.93, 2.38, 18.56], [-4.93, 4.89, 18.56], [-8.63, 0.0, 19.41], [-7.84, 3.64, 19.63], [-6.84, 1.33, 20.53], [-6.71, 6.11, 20.61], [-5.52, 3.65, 20.95], [-7.95, 0.04, 21.06], [-9.01, 5.99, 21.7], [-9.21, 1.21, 21.61], [-7.81, 3.37, 22.61], [-7.29, 0.19, 22.79], [-6.06, 5.03, 23.44], [-5.88, 2.63, 24.11], [-0.19, 0.04, 24.02], [-7.19, 3.87, 24.21], [-8.15, 2.63, 25.15], [-8.48, 5.11, 24.36], [-6.67, 4.47, 25.87], [-7.5, 2.79, 38.85], [-4.73, 2.79, 39.01], [-5.49, 0.98, 37.05], [-8.17, 0.97, 37.04], [-7.5, 2.79, 35.12], [-4.83, 2.8, 35.12], [-5.47, 0.98, 33.22], [-8.15, 0.97, 33.22], [-7.5, 2.78, 31.32], [-4.83, 2.8, 31.32], [-5.49, 0.98, 29.42], [-8.16, 0.97, 29.34], [-7.56, 2.84, 27.43], [-4.79, 2.77, 27.53], [-2.68, 0.97, 38.85], [-9.55, 0.97, 39.01], [-0.67, 6.43, 37.05], [-3.36, 6.43, 37.04], [-2.69, 0.97, 35.12], [-0.02, 0.98, 35.12], [-0.66, 6.43, 33.22], [-3.34, 6.43, 33.22], [-2.69, 0.98, 31.31], [-0.01, 0.98, 31.32], [-0.67, 6.43, 29.43], [-3.33, 6.46, 29.34], [-2.7, 1.05, 27.45], [-9.57, 0.89, 27.42], [-7.5, 6.43, 38.85], [-4.73, 6.43, 39.01], [-5.49, 4.61, 37.05], [-8.17, 4.61, 37.04], [-7.5, 6.43, 35.12], [-4.83, 6.43, 35.12], [-5.47, 4.62, 33.22], [-8.15, 4.61, 33.22], [-7.5, 6.43, 31.31], [-4.82, 6.44, 31.32], [-5.46, 4.63, 29.41], [-8.14, 4.58, 29.44], [-7.48, 6.33, 27.55], [-4.74, 6.5, 27.43], [-2.68, 4.61, 38.85], [-9.55, 4.61, 39.01], [-0.67, 2.79, 37.05], [-3.36, 2.79, 37.04], [-2.69, 4.61, 35.12], [-0.02, 4.61, 35.12], [-0.66, 2.8, 33.22], [-3.34, 2.79, 33.22], [-2.69, 4.62, 31.31], [-0.02, 4.6, 31.32], [-0.66, 2.77, 29.39], [-3.34, 2.8, 29.39], [-2.74, 4.59, 27.45], [-9.56, 4.65, 27.58]], "relaxed_positions_A": [[-1.83, 7.27, 7.07], [-4.73, 1.36, 8.12], [-4.73, 5.89, 8.12], [-3.36, 3.63, 8.84], [-0.99, 7.27, 8.6], [-2.16, 6.01, 9.31], [-2.16, 1.25, 9.3], [-1.01, 3.63, 10.15], [-0.25, 7.27, 10.27], [-3.97, 4.87, 11.23], [-3.97, 2.39, 11.23], [-2.71, 7.27, 11.74], [-0.31, 3.63, 11.83], [-1.47, 2.39, 12.39], [-1.47, 4.88, 12.38], [-0.37, 0.0, 13.25], [-4.39, 3.64, 13.47], [-3.29, 1.25, 14.31], [-3.29, 6.02, 14.31], [-2.04, 3.64, 14.9], [-4.45, 0.0, 14.9], [-0.8, 6.02, 15.49], [-0.8, 1.25, 15.49], [-4.5, 3.64, 16.33], [-3.71, 0.0, 16.55], [-2.61, 4.89, 17.39], [-2.61, 2.38, 17.39], [-1.36, 0.0, 17.98], [-3.77, 3.64, 17.98], [-0.11, 2.38, 18.56], [-0.11, 4.89, 18.56], [-3.82, 0.0, 19.41], [-3.03, 3.64, 19.63], [-2.03, 1.33, 20.48], [-1.87, 6.11, 20.51], [-0.67, 3.66, 21.06], [-3.12, 0.03, 21.06], [-4.14, 5.95, 21.66], [-4.41, 1.15, 21.61], [-3.11, 3.32, 22.36], [-2.43, 0.16, 22.73], [-1.55, 5.01, 23.38], [-1.03, 2.6, 23.59], [-4.91, -0.0, 24.13], [-2.5, 3.59, 24.03], [-3.23, 2.06, 24.63], [-3.87, 4.66, 24.4], [-1.83, 3.93, 25.66], [-6.64, 7.27, 7.07], [-9.54, 1.36, 8.12], [-9.54, 5.89, 8.12], [-8.17, 3.63, 8.84], [-5.81, 7.27, 8.6], [-6.97, 6.01, 9.31], [-6.97, 1.25, 9.3], [-5.83, 3.63, 10.15], [-5.06, 7.27, 10.27], [-8.78, 4.87, 11.23], [-8.78, 2.39, 11.23], [-7.52, 7.27, 11.74], [-5.12, 3.63, 11.83], [-6.29, 2.39, 12.39], [-6.29, 4.88, 12.38], [-5.18, 0.0, 13.25], [-9.21, 3.64, 13.47], [-8.1, 1.25, 14.31], [-8.1, 6.02, 14.31], [-6.85, 3.64, 14.9], [-9.26, 0.0, 14.9], [-5.61, 6.02, 15.49], [-5.61, 1.25, 15.49], [-9.32, 3.64, 16.33], [-8.52, 0.0, 16.55], [-7.42, 4.89, 17.39], [-7.42, 2.38, 17.39], [-6.17, 0.0, 17.98], [-8.58, 3.64, 17.98], [-4.93, 2.38, 18.56], [-4.93, 4.89, 18.56], [-8.63, 0.0, 19.41], [-7.84, 3.64, 19.63], [-6.84, 1.33, 20.47], [-6.69, 6.12, 20.54], [-5.5, 3.63, 21.07], [-7.93, 0.04, 21.07], [-8.97, 5.98, 21.67], [-9.22, 1.19, 21.59], [-7.94, 3.33, 22.53], [-7.26, 0.22, 22.76], [-6.27, 5.07, 23.3], [-5.91, 2.64, 23.8], [-0.14, 0.07, 24.13], [-7.26, 3.81, 24.13], [-8.08, 2.48, 25.06], [-8.59, 4.98, 24.34], [-6.62, 4.32, 25.74], [-7.42, 2.77, 38.98], [-4.66, 2.77, 39.13], [-5.41, 0.95, 37.17], [-8.1, 0.95, 37.16], [-7.42, 2.77, 35.25], [-4.76, 2.78, 35.25], [-5.4, 0.96, 33.35], [-8.08, 0.95, 33.35], [-7.42, 2.76, 31.44], [-4.75, 2.78, 31.43], [-5.4, 0.96, 29.49], [-8.07, 0.98, 29.45], [-7.47, 2.8, 27.46], [-4.69, 2.78, 27.58], [-2.61, 0.95, 38.98], [-9.47, 0.95, 39.13], [-0.6, 6.41, 37.17], [-3.28, 6.41, 37.16], [-2.61, 0.95, 35.25], [0.06, 0.96, 35.25], [-0.58, 6.41, 33.35], [-3.26, 6.4, 33.35], [-2.61, 0.96, 31.42], [0.07, 0.96, 31.42], [-0.58, 6.41, 29.51], [-3.26, 6.41, 29.5], [-2.61, 0.98, 27.69], [-9.51, 0.9, 27.48], [-7.42, 6.41, 38.98], [-4.66, 6.41, 39.13], [-5.41, 4.59, 37.17], [-8.1, 4.59, 37.16], [-7.42, 6.41, 35.25], [-4.76, 6.41, 35.25], [-5.4, 4.6, 33.35], [-8.08, 4.59, 33.35], [-7.43, 6.41, 31.41], [-4.75, 6.42, 31.43], [-5.39, 4.6, 29.5], [-8.06, 4.55, 29.51], [-7.4, 6.36, 27.7], [-4.67, 6.43, 27.51], [-2.61, 4.59, 38.98], [-9.47, 4.59, 39.13], [-0.6, 2.77, 37.17], [-3.28, 2.77, 37.16], [-2.61, 4.59, 35.25], [0.06, 4.59, 35.25], [-0.58, 2.78, 33.35], [-3.26, 2.77, 33.35], [-2.61, 4.6, 31.44], [0.07, 4.58, 31.43], [-0.59, 2.76, 29.48], [-3.27, 2.79, 29.51], [-2.61, 4.58, 27.63], [-9.48, 4.61, 27.62]], "largest_force_eV_per_A": 0.048}, "notes_on_the_results": {"warnings": ["BaGeF₆'s bare levels, and so the dipole, are those of its partly filled plane, and may be far from a real surface's. So may the line-up, where the crystals hardly bond."]}, "run_times": ["structure search with the learned potential PET-MAD and D3 (152 atoms): 418 s on 16 vCPUs (Intel Xeon).", "r²SCAN+rVV10 potentials and edges of a bulk crystal in our DFT code (8 atoms): 5 s on 16 vCPUs (AMD EPYC).", "HSE06 band edges of a bulk crystal in our DFT code (8 atoms): 10 s on 16 vCPUs (Intel Xeon).", "r²SCAN+rVV10 relaxation of a slab in our DFT code, 3 runs (56 to 152 atoms): 51 to 361 s each on 16 vCPUs (Intel Xeon).", "r²SCAN+rVV10 single point of a slab in our DFT code (152 atoms): 152 s on 60 vCPUs (Intel Xeon).", "r²SCAN+rVV10 single point of a slab in our DFT code, 2 runs (56 to 96 atoms): 35 to 182 s each on 16 vCPUs (Intel Xeon)."]}